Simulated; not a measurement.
{"reaction": "Ir(acac)(CO)2 + Cl2 → Ir(acac)Cl2(CO)2", "what": "Oxidative addition in the gas: the metal inserts into the Cl–Cl bond of Cl2.", "abbreviations": {"acac": "acetylacetonate, C5H7O2"}, "about": "One reaction of two uncharged molecules in the gas. The first is a precursor for atomic layer or chemical vapour deposition, a fragment of one or the product of its earlier exchanges, and the other a co-reactant, etchant, by-product or radical that it may meet. Such reactions run where doses overlap, and are only analogues of those on a surface. The reaction was listed by rule, so the same pair may react faster in another way, and its molecules may never have been made. Each is taken as a monomer, though some, such as BH3 and many of Al's, dimerise. Formulas show which atoms are joined, and no multiple bonds.", "method": {"program": "PySCF 2.15.1, in Gaussian basis sets with density fitting. Elements beyond Kr have scalar-relativistic core potentials, and lighter ones no relativity.", "search": "The learned potential OrbMol-v2 searched each molecule's shapes, conformers and spins. It sought the path from random guesses with the bonds half made, and by drawing the free molecules together, and followed each saddle down on both sides. Isomers of one complex are taken to interconvert freely.", "structures": "The lowest few forms of each molecule and the lowest path's saddles were relaxed in ωB97X-D3(BJ), in def2-TZVP with def2-SVP on C and H. So were that path's intermediates, and the reactants' complex and the deepest one where the potential binds them by over 34 kJ/mol, in one whole spin. That functional also gave the harmonic vibrations (by finite differences), the dipoles, the Mayer bond orders and the Hirshfeld charges, whose free atoms are spherical, spin-restricted Hartree–Fock ones.", "energies": "Single points on those structures in def2-TZVPD, with no counterpoise correction. ωB97M-V is the main method, and each molecule has the spin that is lowest in it. Open shells are unrestricted, and so is a singlet saddle, pair's complex or molecule with a partly filled d shell, where ωB97X-D3(BJ) finds that lower. Those states were tested for stability only in that functional, from which the others start. The d⁰ molecules of Cr, Ru and Os were tested too, unless a doubt says otherwise, but are taken as open shells only where all four functionals prefer that by 8 kJ/mol or more, since exact exchange favours it. Other singlet molecules are restricted and untested. r²SCAN has no exact exchange, and usually puts barriers too low. Spin–orbit coupling is left out, but for the levels of free O, OH and halogen atoms, which are from separate first-order PBE0 runs in our DFT code.", "thermal_terms": "Ideal gases at 1 bar, of rigid rotors with unscaled harmonic vibrations, each in one conformer. The entropy of modes under about 100 cm⁻¹ is damped by Grimme's formula. All the methods share these terms.", "rates": "Transition-state theory from the free reactants over each saddle, with Eckart's tunnelling. That is in series with their meeting, as hard spheres 5 Å across, and with the products' parting, by detailed balance with such a meeting (or for a single product, with its falling apart at kT/h). They're forward rates, in the limit of high pressure, with any complex in a steady state. An error of 10 kJ/mol changes one eightfold at 300 °C. The shared entropies' error can be tenfold too, and isn't in the spread."}, "known_errors": ["Against measurements on small molecules, ωB97M-V missed three of our five marks. Its reaction enthalpies are off by 7 kJ/mol on average (8%) in 27 cases with no transition metal, which passed, and by 20 (24%) in 14 with one, which missed. Its 16 rates of abstraction are off threefold on average, which passed. Its 12 other rates are off twentyfold, and their changes between like cases by 106%, which missed. The worst are its only two of transition metals: Ti(NMe2)4 with NH3 is ten million times too slow, for no known reason, and Fe(CO)4 with H2, which changes spin, 20,000 times too fast. Its 20 activation energies are off by 7 kJ/mol (42%), which missed. In that order CCSD(T), which lacks that Ti case, is off by 6%, 16%, elevenfold, eightfold and 21%. Four more cases have no calculated rate. Nearly all the rates are of silanes and germanes, and none is of Mo, W, Ru, Rh or Ir, nor of an exchange between centres, a silylation, an addition to an oxo or a transfer of O.", "In 47 random cases with a rate, most of them small, a separate search from other random starts gave one over ten times higher in 1 (2%), by 300,000 times, and over ten times lower in 2.", "DFT refines only the potential's lowest saddle for a stage, unless that fails. "], "molecules": {"Ir(acac)(CO)2": {"spin": "singlet", "charges_e": ["Ir +0.09"], "dipole_D": 4.24, "symmetry_number": 2}, "Cl2": {"spin": "singlet", "reacting_bonds": ["Cl–Cl 1.98 Å, order 1.10"], "charges_e": ["Cl -0.00"], "dipole_D": 0.0, "symmetry_number": 2}, "Ir(acac)Cl2(CO)2": {"spin": "singlet", "reacting_bonds": ["Ir–Cl 2.34 Å, order 0.80"], "charges_e": ["Ir +0.30"], "dipole_D": 2.25, "symmetry_number": 2}}, "the_parted_bond_in_the_product": "Cl–Cl 4.68 Å, order 0.11", "reaction_enthalpy_at_298_K_kJ_mol": {"ωB97M-V": -234.2, "PW6B95-D3(BJ)": -215.4, "PBE0-D3(BJ)": -222.9, "r²SCAN-D4": -236.1, "range": "20.7 kJ/mol, 9% of their mean size", "signs": "agree"}, "of_which_zero_point_kJ_mol": 5.1, "reaction_entropy_at_298_K_J_mol_K": -160.3, "ωB97M-V_reaction_free_energy_at_1_bar_kJ_mol": {"100 °C": -173.9, "200 °C": -157.3, "300 °C": -140.9, "400 °C": -124.5}, "paths": [{"whole_spin": "singlet", "tries": 176, "path": "The lowest that one search found. A lower one may exist.", "another_search": "Those tries were in two searches, of which the other gave a path that DFT didn't confirm whole.", "stages": [{"saddle_between": "the reactants' complex and the product, by descents in DFT", "imaginary_mode_cm-1": "129i", "enthalpy_over_the_free_reactants_at_298_K_kJ_mol": {"ωB97M-V": 76.5, "PW6B95-D3(BJ)": 73.4, "PBE0-D3(BJ)": 70.2, "r²SCAN-D4": 45.0, "range": "31.5 kJ/mol, 48% of their mean size", "signs": "agree"}, "of_which_zero_point_kJ_mol": -0.8, "entropy_at_298_K_J_mol_K": -143.0, "parting": ["Cl–Cl 2.57 Å, order 0.45"], "forming": ["Ir–Cl 2.53 Å, order 0.55", "Ir–Cl 2.93 Å, order 0.24"], "charge_on_the_first_reactants_atoms_e": 0.38, "spin_on_them": 0.75, "structure_Å": "Ir 0.00 0.00 0.00; C -0.06 -4.19 1.24; H -0.94 -4.50 0.65; H 0.84 -4.50 0.69; H -0.09 -4.69 2.22; C -0.08 -2.69 1.36; O 0.11 -2.07 0.26; C -0.30 -2.09 2.61; H -0.46 -2.76 3.46; C -0.33 -0.72 2.87; C -0.58 -0.22 4.26; H 0.21 0.49 4.54; H -1.53 0.34 4.27; H -0.63 -1.03 5.00; O -0.16 0.22 2.01; C 0.09 -0.25 -1.87; O 0.12 -0.43 -2.99; C 1.06 1.54 -0.08; O 1.75 2.45 -0.10; Cl -2.04 1.48 -0.22; Cl -2.76 -0.97 0.11"}]}], "rates": {"caution": "Some of these results are doubtful; see the notes after them.", "°C": [100, 200, 300, 400], "log10_rate_constant_cm3_per_molecule_and_s": {"ωB97M-V": [-24.7, -22.3, -20.7, -19.6], "PW6B95-D3(BJ)": [-24.2, -21.9, -20.4, -19.3], "PBE0-D3(BJ)": [-23.8, -21.6, -20.1, -19.1], "r²SCAN-D4": [-20.3, -18.8, -17.8, -17.1], "range": [4.4, 3.5, 2.9, 2.5]}, "ωB97M-V_log10_chance_per_collision": [-15.1, -12.8, -11.3, -10.2], "ωB97M-V_limited_at_300_°C_by": "a saddle", "ωB97M-V_tunnelling_factor_at_the_highest_saddle": [1.0, 1.0, 1.0, 1.0], "notes_on_the_results": {"caution": ["The other search's path has no rate, and may lie lower, so the real rate may be far higher than the one given."]}}, "doubts": ["A single product has to lose its energy in collisions, so at a reactor's low pressure the rate can be far lower, or the product may fall apart in another way.", "Some of these results are doubtful; see the notes after them."], "notes_on_the_results": {"doubts": ["The singlet saddle mixes spins (⟨S²⟩ is 0.95 in ωB97M-V, for 0), so one determinant describes it poorly, and nothing was projected out.", "The other search's path has no rate, and may lie lower, so the real rate may be far higher than the one given.", "The product's values are for its lowest isomer, whose new ligands are 174° apart. The path may end in a higher isomer that has them side by side, and no way between the two was sought."]}, "run_times": ["search over shapes, conformers and spins, with the learned potential OrbMol-v2, 3 runs (2 to 21 atoms): 12 to 184 s each on 4 vCPUs (AMD EPYC).", "ωB97X-D3(BJ) relaxations and vibrations, and single points in four functionals, in PySCF, 2 runs (19 to 21 atoms): 1,615 to 7,001 s each on 16 vCPUs (AMD EPYC).", "ωB97X-D3(BJ) relaxations and vibrations, and single points in four functionals, in PySCF (2 atoms): 15 s on 4 vCPUs (Intel Xeon).", "search for a reaction's path, with the learned potential OrbMol-v2, 2 runs (21 atoms): 544 to 1,062 s each on 16 vCPUs (AMD EPYC, Intel Xeon).", "ωB97X-D3(BJ) saddle search and vibrations, and single points in four functionals, in PySCF, 2 runs (21 atoms): 12,998 to 44,662 s each on 16 vCPUs (AMD EPYC)."]}